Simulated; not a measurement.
{"what": "One Ar atom of 50 eV hits Si(100)-(2×1), with one Cl on each dimer atom, along the normal, as an ion from a plasma would", "aimed_at": "a point 0.1 Å from the middle of the widest gap between the top atoms", "series": "Other records change one of the energy, the projectile, the angle, the aim and the surface.", "method": "Born–Oppenheimer dynamics on r²SCAN forces from plane-wave PAW DFT in VASP, at a cutoff of 400 eV, with the PAW files Si_GW, H_GW, Cl_h and Ar_GW, the Γ point, Gaussian smearing of 0.08 eV and no dipole correction. Our script moved the atoms by velocity Verlet, with a varying time step. The slab was relaxed in r²SCAN, to forces of 0.03 eV/Å, and starts at rest, with no thermal or zero-point motion. The Ar arrives as a neutral atom with 50 eV far from the surface, and stands for an ion that has been neutralised on its way in. The atoms at the slab's back are on weak springs, with friction and a mass of at least 16 daltons, so that they take up the shock as a deep solid would. Atoms over 6.1 Å to the side of the first contact have a weaker friction, which takes up what would have spread sideways, unless the projectile has touched them or they're off their sites. Spin-polarised states are tried as atoms come loose. They're also tried every 70 steps while a bond is broken. From 494 fs on, up to 32 more trials come every four steps while a recoil of B, C, N, O, S, Se, Mo or W that has been torn from its bonds has no moment, or has come back with a high spin (when a lower one is tried), and up to 20 of them every ten steps while a bond is broken and there's no spin. A torn recoil counts as loose. If a trial's state is lower, and the atom or group that gains the moment is loose, that gets the difference back as motion, having been pulled back by too high a state. Otherwise the difference is lost. Whatever comes clear of the slab is taken out of the cell, and its energy is corrected for the rest of its way by calculating it and the slab apart. The run ends 60 fs after the last atom had 1 eV or was on its way out, or at a limit of time or steps. It goes on for up to 510 fs after the hardest collision while a halogen, or a projectile heavier than He, is driven in and most of the energy is potential, since it may then rebound. If a bond has changed, an atom other than H is over 2 Å from its place, or the slab has gained or lost an atom, it's then relaxed with its back held, which is a sudden quench.", "surface": "The slab was cut from the bulk crystal, with 7 atomic layers and an H-capped back. The lowest 2 layers and their H are held. For this impact it was repeated sideways, to 2 times the area and thickened by 2.7 Å of its crystal. The cell is Si₁₄₄Cl₁₆H₃₂, over 236 Å², and 13.6 Å thick. Here only 64 atoms count as its back, and the rest are free.", "known_errors": "This is one trajectory, and no yield or mean. The first collision changes smoothly with the aim and the energy, but what leaves and what damage stays can change wholly with a shift of a few tenths of an Å, as a real surface's vibrations would bring. The surface is undamaged, where one under a plasma is soon disordered. The electrons stay in their ground state, so an ion's neutralisation energy and any heating of the electrons are left out. Along the part of its path that lies no more than 1 Å outside the slab, Lindhard and Scharff's formula puts the projectile's loss to them at 2.4 eV (5% of its energy), which is only a rough guide for so slow an atom. The usual cells' sizes and frictions were tested with the learned potential NEP89 and a ZBL repulsion, on 780 impacts of Ar at 25 to 75 eV on 13 surfaces, against cells of about 800 to 1,500 atoms, which for the amorphous ones were wider but no deeper. The projectile's fate was the same in 97%, and the energy that it kept differed by a mean 0.4% of the impact's. Where either cell lost an atom off its top, both lost as many in about 70%. The counts of broken bonds differed by 28% of their mean. This sort of impact hasn't been checked against measurements.", "depths": "Depths count down from the host's top, which is the highest atom of its own elements in the slab at rest, outside any loose molecule, and are negative above that. Bonds are judged by distance.", "first_atoms_near_the_line_of_flight_in_r²SCAN": [{"atom": "Si", "depth_Å": 1.21, "off_the_line_by_Å": 1.9, "bonded_to": "4 Si", "its_shortest_bond_Å": 2.35}, {"atom": "Si", "depth_Å": 2.45, "off_the_line_by_Å": 0.15, "bonded_to": "4 Si", "its_shortest_bond_Å": 2.37}, {"atom": "Si", "depth_Å": 3.84, "off_the_line_by_Å": 1.83, "bonded_to": "4 Si", "its_shortest_bond_Å": 2.37}, {"atom": "Si", "depth_Å": 6.65, "off_the_line_by_Å": 1.8, "bonded_to": "4 Si", "its_shortest_bond_Å": 2.34}], "outcome_in_r²SCAN": "The Ar hasn't left by the end, when it's 3.2 Å beneath the host's top, with 0.1 eV of kinetic energy. Knocked out through the back: Si. The impact reaches the slab's back, so the slab wasn't relaxed.", "the_trajectory_in_r²SCAN": {"fs": 551, "steps": 274, "the_projectile's_greatest_depth_Å": 3.83, "its_closest_approaches_Å": {"Cl": 2.6, "Si": 1.38}, "falls_to_a_lower_electronic_state": ["0.04 eV at 62 fs", "0.15 eV at 110 fs, of which 0.14 went back into motion", "0.07 eV at 115 fs", "0.12 eV at 498 fs", "0.10 eV at 530 fs"], "what_came_clear": [{"what": "Si", "through": "the back", "clear_after_fs": 118, "from_depths_Å": [8.0], "kinetic_energy_far_away_eV": 25.84, "degrees_from_the_normal": 4, "cost_of_the_rest_of_its_way_when_taken_out_eV": 0.1}], "greatest_kinetic_energy_of_one_of_the_slab's_atoms_eV": {"Si": {"in_the_trajectory": 36.63, "from_a_head-on_collision_of_two_free_atoms": 48.48}, "Cl": {"in_the_trajectory": 0.1, "from_a_head-on_collision_of_two_free_atoms": 49.82}}, "where_the_energy_is_at_the_end_eV": {"the_motion_of_all_that_left": 25.84, "the_motion_of_all_that_stayed": 2.58, "potential_energy": 12.46, "taken_up_by_friction": 8.61, "lost_in_changes_of_electronic_state": 0.57, "lost_by_the_total's_error": -0.05}, "some_steps": {"columns": ["fs", "the projectile's depth, Å", "its kinetic energy, eV", "its nearest atom, Å", "the slab's kinetic energy, eV", "the potential energy, eV"], "rows": [[0.8, -4.61, 50.03, "Cl 3.72", 0.0, -0.03], [5.0, -3.96, 49.98, "Cl 3.28", 0.0, 0.03], [9.2, -3.31, 49.67, "Cl 2.93", 0.0, 0.38], [13.4, -2.66, 48.97, "Cl 2.69", 0.01, 1.11], [17.7, -2.01, 48.42, "Cl 2.60", 0.06, 1.64], [21.9, -1.36, 48.67, "Cl 2.69", 0.14, 1.34], [26.1, -0.71, 48.73, "Si 2.73", 0.2, 1.24], [30.4, -0.06, 46.57, "Si 2.33", 0.24, 3.34], [41.1, 1.32, 13.19, "Si 1.38", 12.52, 24.64], [59.5, 1.86, 0.69, "Si 2.52", 38.48, 10.97], [224.5, 3.46, 0.01, "Si 2.57", 6.13, 13.89], [350.5, 3.82, 0.02, "Si 3.04", 3.14, 14.85], [518.5, 3.38, 0.03, "Si 2.67", 1.99, 13.57]]}}, "the_hardest_collision": {"about": "The step with the greatest force on the projectile, before anything had left. Its potential energy counts from the slab at rest and the projectile far away, and is a single point in each method on r²SCAN's structures. ", "fs": 41.1, "depth_Å": 1.32, "nearest_atom": "Si", "distance_Å": 1.38, "r²SCAN_force_eV_per_Å": 71.1, "the_projectile's_kinetic_energy_eV": 13.19, "potential_energy_eV": {"r²SCAN": 24.64, "r²SCAN+rVV10": 24.45, "PBEsol": 23.61, "RPBE": 25.22}, "the_methods'_spread": "1.61 eV, which is 3% of the impact's energy"}, "starting_structure": {"about": "36 atoms at and beneath the first contact, relaxed in r²SCAN. All places are in Cartesian Å, with x and y from the aim, and z from the host's top. The line of flight crosses x = y = 0 at z = 0.00.", "cell": [[10.872, 10.872, 0.0], [-10.872, 10.872, 0.0], [0.0, 0.0, 27.6]], "r²SCAN_gap_on_these_k-points_eV": 1.22, "atoms": ["Cl -0.16 2.75 1.94", "Cl -2.88 0.03 1.94", "Cl 2.58 0.01 1.93", "Cl -0.14 -2.71 1.93", "Si -0.65 3.24 0.00", "Si -3.37 0.52 0.00", "Si 4.79 -2.20 0.00", "Si 2.07 -4.91 0.00", "Si 3.08 -0.49 0.00", "Si 0.36 -3.20 0.00", "Si -2.36 4.95 0.00", "Si -5.08 2.23 0.00", "Si -1.57 1.44 -1.21", "Si 1.15 4.16 -1.21", "Si -4.29 -1.28 -1.21", "Si 3.87 -3.99 -1.21", "Si 1.28 -1.41 -1.21", "Si 4.00 1.31 -1.21", "Si -1.44 -4.13 -1.21", "Si -4.16 4.03 -1.21", "Si -0.15 0.02 -2.45", "Si 2.57 2.74 -2.45", "Si -2.87 -2.70 -2.45", "Si 2.58 -2.70 -2.69", "Si -2.86 2.73 -2.69", "Si 5.29 0.01 -2.69", "Si 1.22 1.37 -3.84", "Si -1.50 -1.34 -3.84", "Si 3.94 -1.35 -4.02", "Si 1.22 -4.06 -4.02", "Si -1.50 4.09 -4.02", "Si -4.22 1.37 -4.02", "Si 2.55 0.04 -5.29", "Si -0.17 -2.68 -5.29", "Si -0.11 2.70 -5.29", "Si -2.83 -0.02 -5.29"]}, "run_times": ["r²SCAN relaxation in VASP (192 atoms): 1,309 s on 32 vCPUs (AMD EPYC).", "single points of a free atom or molecule in VASP, in several spin states (r²SCAN), 2 runs (1 atoms): 32 to 36 s each on 16 vCPUs (AMD EPYC, Intel Xeon).", "a leg of a r²SCAN trajectory in VASP, 11 runs (193 atoms): 6,286 to 18,282 s each on 32 vCPUs (AMD EPYC, Intel Xeon).", "single points in VASP (r²SCAN, r²SCAN+rVV10, PBEsol, RPBE), 2 runs (192 to 193 atoms): 635 to 918 s each on 32 vCPUs (AMD EPYC).", "single points of a free atom or molecule in VASP, in several spin states (r²SCAN, r²SCAN+rVV10, PBEsol, RPBE) (1 atoms): 54 s on 16 vCPUs (AMD EPYC).", "r²SCAN single point in VASP, with Bader's charges by critic2 (192 atoms): 836 s on 32 vCPUs (Intel Xeon)."]}